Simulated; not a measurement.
{"formula": "Ra2PtCmO6", "space_group": "Fm-3m", "property": "magnetic ground state among collinear orders", "method": {"name": "r²SCAN", "program": "dft", "known_error": "On compounds of Ce, Yb and the actinides in our tests, it told rightly whether a magnet has a net moment or is an antiferromagnet in 29 of 41, and gave moments to 30 of 43 that have no magnetic order."}, "notes": ["The moments are spins alone, and a site's is that within a sphere whose radius is about 0.4 of its atom's shortest bond.", "The values with spin–orbit coupling rest on a further run, with no atom moved and the spins started along c. All the others leave it out.", "The polarisation is averaged over about 0.1 eV.", "Nearly all the compounds of Cm and Ra from which the hull is built are copies of like elements' compounds, so a missing competing phase is likelier than usual.", "Without a U, r²SCAN can turn an insulating oxide or halide with moments into a metal.", "r²SCAN can choose the wrong magnetic order in a metal."], "caution": "Some of these results are doubtful; see the notes after them.", "values": {"magnetic_order": "ferromagnetic", "kind_of_order_is_decided_in_this_method": true, "net_moment_μB_per_formula_unit": 6.0, "magnetisation_T": 0.45, "site_moments_μB": {"Pt": -0.19, "Cm": 6.04, "O": -0.06}, "spin_polarisation_at_fermi_level_percent": 100, "whole_band_gap_of_the_insulating_spin_eV": 2.87, "with_spin_orbit": {"sizes_of_spin_moments_μB": {"Pt": 0.13, "Cm": 5.79}, "net_spin_moment_μB_per_formula_unit": 5.94}, "without_it_on_the_same_k_points": {"sizes_of_spin_moments_μB": {"Pt": 0.18, "Cm": 6.04}, "net_spin_moment_μB_per_formula_unit": 6.0}, "list_of_orders": [{"order": "parallel spins", "energy_meV_per_magnetic_atom": 0}, {"order": "spins opposed in 2/3 of the Cm–Cm pairs at 6.03 Å", "energy_meV_per_magnetic_atom": 24}, {"order": "spins opposed in 1/4 of the Cm–Cm pairs at 6.03 Å", "energy_meV_per_magnetic_atom": 67}, {"order": "spins opposed in half of the Cm–Cm pairs at 6.03 Å", "energy_meV_per_magnetic_atom": 122}]}, "structure": {"cell": {"a": 8.531}, "sites": [["Ra", "8c", 0.25, 0.25, 0.25], ["Pt", "4a", 0, 0, 0], ["Cm", "4b", 0.5, 0.5, 0.5], ["O", "24e", 0.2354, 0, 0]], "relaxed_in": "r²SCAN", "starting_structure": "a guess, made by putting other elements into another crystal's structure, with its cell estimated from like compounds, by learned potentials and a fit to DFT's volumes"}, "ground_state": {"method": "r²SCAN", "program": "dft", "energy_above_hull_meV_per_atom": 0}, "notes_on_the_results": {"notes": ["By their coarse meshes of k-points, the list's energies can be several meV off.", "The pairs that O bridges at over 140° are Cm–O–Pt at 4.27 Å (180°), all opposed.", "This is the lowest state found from eight collinear starts. The list's distances and energies, per Cm, are from rougher runs with fewer k-points, on the structure relaxed from parallel spins. With the two compared states relaxed and with the full k-points, the best other state lies 11.1 meV per Cm higher.", "It is a half-metal, with its gap in the minority spin."]}}